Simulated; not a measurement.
{"formula": "La2Ru2Al", "space_group": "Cmce", "property": "plasma frequency and Fermi velocity", "method": {"name": "r²SCAN", "program": "The DFT code and BoltzTraP2 26.3.1", "known_error": "In our tests on 28 metals, its plasma frequencies missed the measured ones by 13% in the median and were mostly too high, most of all in the magnets Fe and FeSn, at 1.7 and 2.6 times the measured."}, "notes": ["BoltzTraP2 interpolated the bands from 400 irreducible k-points. The sums over the Fermi surface are at 300 K, without spin–orbit coupling. The plasma frequency is Drude's, unscreened. All electrons are taken to have one mean free path λ, which isn't calculated. Correlations that make electrons heavier are left out."], "structure": {"cell": {"a": 6.004, "b": 10.694, "c": 6.901}, "sites": [["La", "8f", 0, 0.1575, 0.427], ["Ru", "8e", 0.25, 0.3971, 0.25], ["Al", "4a", 0, 0, 0]], "relaxed_in": "r²SCAN", "starting_structure": "a guess, made by putting other elements into another crystal's structure, and relaxing or resizing it with learned potentials"}, "values": {"plasma_frequency_eV": 2.87, "rms_fermi_velocity_1e5_m_per_s": 3.41, "resistivity_times_mean_free_path_1e-16_ohm_m2": 22.7, "lowest_plasma_frequency_eV": 2.72, "highest_plasma_frequency_eV": 3.0, "resistivity_times_mean_free_path_along_best_axis_1e-16_ohm_m2": 20.2, "resistivity_times_mean_free_path_along_worst_axis_1e-16_ohm_m2": 24.7}, "ground_state": {"method": "r²SCAN", "program": "dft", "energy_above_hull_meV_per_atom": 30, "magnetic_order": "none"}, "notes_on_the_results": {"notes": ["The plasma frequency is 3.00 eV along b, 2.89 along c and 2.72 along a, with a root mean square of 2.87. On their own k-mesh, these sums have 0.60 states per eV and atom at the Fermi level.", "The resistivity times λ is 20.2 × 10⁻¹⁶ Ω m² along b, 23.6 along c and 24.7 along a, with a harmonic mean of 22.7."]}, "run_times": {"this_property": ["r²SCAN single point with band energies, 5 runs (10 atoms, 240 k-points): from 8 s (bands at 76 k-points) to 56 s (bands at 320 k-points) on 16 vCPUs, summing to 1.8 min.", "BoltzTraP2, band interpolation and Boltzmann transport, 3 runs (10 atoms, 6 bands): from 2 s (76 irreducible k-points) to 3 s (400 irreducible k-points) on 4 vCPUs (AMD EPYC), summing to 8 s.", "Together these used 29 vCPU-minutes."]}}